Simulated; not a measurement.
{"series": "Ordered monolayers: O–H* + R–SiMe₂(NMe₂) → O–SiMe₂R* + HNMe₂; Si(111), with one OH on each top Si atom; 2.23 molecules per nm²", "what_changes": "the tail", "about": "These values are gathered from the members' own records, and the series may have further members that aren't given here. A pair of members is compared in the methods that have both. The methods disagree on it if two put it in opposite orders, each by more than any stated margin, and it's otherwise too close to tell if one is within that margin. Signs are counted likewise. A percentage is null where the mean size is within the margin. Agreement between methods doesn't show that they're right.", "quantities": [{"quantity": "the energy of the equation, per molecule, in eV", "methods_and_checks": ["Plane-wave PAW DFT in VASP 6.6.1, at 0 K with no vibrations. rev-vdW-DF2 relaxed the structures, and r²SCAN+rVV10, optB88-vdW and BEEF-vdW are single points on those. These calculations missed our marks against measured monolayers, as their changes of work function are off by 69 to 87%, mostly too negative, and their energies are unchecked. A second, harder search of 55 random layers found a packing over 0.1 eV lower for 3 of them, by up to 0.3 eV (16%). It moved their changes of work function, which depend strongly on the packing, by about 0.14 eV (12%) on average, and by up to 1.6 eV."], "members": [{"member": "R = butyl", "rev-vdW-DF2": -1.05, "r²SCAN+rVV10": -1.08, "optB88-vdW": -1.27, "BEEF-vdW": -0.95}, {"member": "R = phenyl", "rev-vdW-DF2": -0.99, "r²SCAN+rVV10": -1.04, "optB88-vdW": -1.23, "BEEF-vdW": -0.8}, {"member": "R = octyl", "rev-vdW-DF2": -1.25, "r²SCAN+rVV10": -1.27, "optB88-vdW": -1.59, "BEEF-vdW": -1.14}, {"member": "R = 1H,1H,2H,2H-perfluorodecyl", "rev-vdW-DF2": -1.42, "r²SCAN+rVV10": -1.59, "optB88-vdW": -1.95, "BEEF-vdW": -1.5}, {"member": "R = dodecyl", "rev-vdW-DF2": -1.55, "r²SCAN+rVV10": -1.57, "optB88-vdW": -2.04, "BEEF-vdW": -1.36}, {"member": "R = octadecyl", "rev-vdW-DF2": -2.04, "r²SCAN+rVV10": -2.03, "optB88-vdW": -2.74, "BEEF-vdW": -1.72}], "agreement": {"margin": 0.1, "all methods": {"on_each_member's_sign": {"agree": 6, "disagree": 0}, "on_each_pair's_order": {"agree": 13, "disagree": 1, "too_close_to_tell": 1}}, "r²SCAN+rVV10 against rev-vdW-DF2": {"on_each_member's_sign": {"agree": 6, "disagree": 0}, "on_each_pair's_order": {"agree": 13, "disagree": 0, "too_close_to_tell": 2}, "mean_difference": -0.0467, "mean_absolute_difference_as_percent_of_the_mean_size": 3.6, "mean_absolute_difference_in_changes_between_members_as_percent_of_their_mean_size": 14.5}, "optB88-vdW against rev-vdW-DF2": {"on_each_member's_sign": {"agree": 6, "disagree": 0}, "on_each_pair's_order": {"agree": 13, "disagree": 0, "too_close_to_tell": 2}, "mean_difference": -0.42, "mean_absolute_difference_as_percent_of_the_mean_size": 30.4, "mean_absolute_difference_in_changes_between_members_as_percent_of_their_mean_size": 49.4}, "BEEF-vdW against rev-vdW-DF2": {"on_each_member's_sign": {"agree": 6, "disagree": 0}, "on_each_pair's_order": {"agree": 13, "disagree": 1, "too_close_to_tell": 1}, "mean_difference": 0.138, "mean_absolute_difference_as_percent_of_the_mean_size": 11.9, "mean_absolute_difference_in_changes_between_members_as_percent_of_their_mean_size": 34.0}}}, {"quantity": "the change of work function, in eV", "methods_and_checks": ["Plane-wave PAW DFT in VASP 6.6.1, at 0 K with no vibrations. rev-vdW-DF2 relaxed the structures, and r²SCAN+rVV10, optB88-vdW and BEEF-vdW are single points on those. These calculations missed our marks against measured monolayers, as their changes of work function are off by 69 to 87%, mostly too negative, and their energies are unchecked. A second, harder search of 55 random layers found a packing over 0.1 eV lower for 3 of them, by up to 0.3 eV (16%). It moved their changes of work function, which depend strongly on the packing, by about 0.14 eV (12%) on average, and by up to 1.6 eV."], "members": [{"member": "R = butyl", "rev-vdW-DF2": -0.15, "r²SCAN+rVV10": -0.13, "optB88-vdW": -0.15, "BEEF-vdW": -0.17}, {"member": "R = phenyl", "rev-vdW-DF2": -0.33, "r²SCAN+rVV10": -0.31, "optB88-vdW": -0.33, "BEEF-vdW": -0.36}, {"member": "R = octyl", "rev-vdW-DF2": -0.08, "r²SCAN+rVV10": -0.06, "optB88-vdW": -0.08, "BEEF-vdW": -0.11}, {"member": "R = 1H,1H,2H,2H-perfluorodecyl", "rev-vdW-DF2": 0.49, "r²SCAN+rVV10": 0.53, "optB88-vdW": 0.49, "BEEF-vdW": 0.47}, {"member": "R = dodecyl", "rev-vdW-DF2": -0.2, "r²SCAN+rVV10": -0.17, "optB88-vdW": -0.2, "BEEF-vdW": -0.23}, {"member": "R = octadecyl", "rev-vdW-DF2": -0.31, "r²SCAN+rVV10": -0.28, "optB88-vdW": -0.31, "BEEF-vdW": -0.33}], "agreement": {"margin": 0.3, "all methods": {"on_each_member's_sign": {"agree": 2, "disagree": 0, "too_close_to_tell": 4}, "on_each_pair's_order": {"agree": 5, "disagree": 0, "too_close_to_tell": 10}}, "r²SCAN+rVV10 against rev-vdW-DF2": {"on_each_member's_sign": {"agree": 2, "disagree": 0, "too_close_to_tell": 4}, "on_each_pair's_order": {"agree": 5, "disagree": 0, "too_close_to_tell": 10}, "mean_difference": 0.0267, "mean_absolute_difference_as_percent_of_the_mean_size": null, "mean_absolute_difference_in_changes_between_members_as_percent_of_their_mean_size": 2.9}, "optB88-vdW against rev-vdW-DF2": {"on_each_member's_sign": {"agree": 3, "disagree": 0, "too_close_to_tell": 3}, "on_each_pair's_order": {"agree": 5, "disagree": 0, "too_close_to_tell": 10}, "mean_difference": 0.0, "mean_absolute_difference_as_percent_of_the_mean_size": null, "mean_absolute_difference_in_changes_between_members_as_percent_of_their_mean_size": 0.0}, "BEEF-vdW against rev-vdW-DF2": {"on_each_member's_sign": {"agree": 3, "disagree": 0, "too_close_to_tell": 3}, "on_each_pair's_order": {"agree": 5, "disagree": 0, "too_close_to_tell": 10}, "mean_difference": -0.025, "mean_absolute_difference_as_percent_of_the_mean_size": null, "mean_absolute_difference_in_changes_between_members_as_percent_of_their_mean_size": 1.9}}}]}